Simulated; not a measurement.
{"series": "The ideal strength of B2 NiAl in tension along [1 0 0], by pressure", "what_changes": "the hydrostatic pressure", "about": "These values are gathered from the members' own records, and the series may have further members that aren't given here. A pair of members is compared in the methods that have both. The methods disagree on it if two put it in opposite orders, each by more than any stated margin, and it's otherwise too close to tell if one is within that margin. Signs are counted likewise. A percentage is null where the mean size is within the margin. Agreement between methods doesn't show that they're right.", "quantities": [{"quantity": "the peak stress, in GPa", "methods_and_checks": [{"for": ["-2 GPa", "4 GPa", "8 GPa"], "about": "The ideal strength is the first peak of the true stress against the engineering strain, along a path that keeps the cell's periodicity and the symmetry that the load leaves. It is an upper bound for a crystal with no defects, and real ones usually fail far below it. Each functional followed its own path in VASP 6.6.1 (a patched build). Values of this sort haven't been checked against measurements."}, {"for": ["0 GPa"], "about": "The ideal strength is the first peak of the true stress against the engineering strain, along a path that keeps the cell's periodicity and the symmetry that the load leaves. It is an upper bound for a crystal with no defects, and real ones usually fail far below it. Each functional followed its own path in VASP 6.6.1 (a patched build). On the cases calculated so far, the main method missed its check against published measurements, most of them taken from abstracts or at second hand: the limit in tension should be at least the strength of the best whiskers, nanowires and sheets, and was 2.4 times that at the median of 31 axes. But it was over 10% below in 5, mostly fcc metals along [1 1 0], whose measurements are themselves doubtful. Over all, the order was right in 84% of the pairs whose measurements differ by over 30%."}], "members": [{"member": "-2 GPa", "note": "In r²SCAN the path becomes unstable at about 38.1% strain and 29.6 GPa, which is 70% of its highest stress, by a long elastic wave that runs along about (1, 0, 0) in x, y and z and moves the atoms along (0, 1, 0). Beyond that the crystal would leave this path. It may fail there, or turn into a less symmetric form that carries more, which wasn't followed.", "r2SCAN": 42.3, "PBEsol": 40.2, "RPBE": 33.6}, {"member": "0 GPa", "note": "In r²SCAN the path becomes unstable at about 38.0% strain and 30.6 GPa, which is 69% of its highest stress, by a long elastic wave that runs along about (1, 0, 0) in x, y and z and moves the atoms along (0, 1, 0). Beyond that the crystal would leave this path. It may fail there, or turn into a less symmetric form that carries more, which wasn't followed.", "r2SCAN": 44.6, "PBEsol": 42.5, "RPBE": 36.0}, {"member": "4 GPa", "note": "In r²SCAN the path becomes unstable at about 37.6% strain and 32.4 GPa, which is 66% of its highest stress, by a long elastic wave that runs along about (1, 0, 0) in x, y and z and moves the atoms along (0, 1, 0). Beyond that the crystal would leave this path. It may fail there, or turn into a less symmetric form that carries more, which wasn't followed.", "r2SCAN": 49.2, "PBEsol": 46.9, "RPBE": 40.4}, {"member": "8 GPa", "note": "In r²SCAN the path becomes unstable at about 37.2% strain and 34.0 GPa, which is 63% of its highest stress, by a long elastic wave that runs along about (1, 0, 0) in x, y and z and moves the atoms along (0, 1, 0). Beyond that the crystal would leave this path. It may fail there, or turn into a less symmetric form that carries more, which wasn't followed.", "r2SCAN": 53.7, "PBEsol": 51.2, "RPBE": 44.7}], "agreement": {"margin": 0.2, "all methods": {"on_each_member's_sign": {"agree": 4, "disagree": 0}, "on_each_pair's_order": {"agree": 6, "disagree": 0}}, "PBEsol against r2SCAN": {"on_each_member's_sign": {"agree": 4, "disagree": 0}, "on_each_pair's_order": {"agree": 6, "disagree": 0}, "mean_difference": -2.25, "mean_absolute_difference_as_percent_of_the_mean_size": 4.7, "mean_absolute_difference_in_changes_between_members_as_percent_of_their_mean_size": 3.6}, "RPBE against r2SCAN": {"on_each_member's_sign": {"agree": 4, "disagree": 0}, "on_each_pair's_order": {"agree": 6, "disagree": 0}, "mean_difference": -8.78, "mean_absolute_difference_as_percent_of_the_mean_size": 18.5, "mean_absolute_difference_in_changes_between_members_as_percent_of_their_mean_size": 3.4}}}, {"quantity": "the strain at the peak, in per cent", "methods_and_checks": [{"for": ["-2 GPa", "4 GPa", "8 GPa"], "about": "The ideal strength is the first peak of the true stress against the engineering strain, along a path that keeps the cell's periodicity and the symmetry that the load leaves. It is an upper bound for a crystal with no defects, and real ones usually fail far below it. Each functional followed its own path in VASP 6.6.1 (a patched build). Values of this sort haven't been checked against measurements."}, {"for": ["0 GPa"], "about": "The ideal strength is the first peak of the true stress against the engineering strain, along a path that keeps the cell's periodicity and the symmetry that the load leaves. It is an upper bound for a crystal with no defects, and real ones usually fail far below it. Each functional followed its own path in VASP 6.6.1 (a patched build). On the cases calculated so far, the main method missed its check against published measurements, most of them taken from abstracts or at second hand: the limit in tension should be at least the strength of the best whiskers, nanowires and sheets, and was 2.4 times that at the median of 31 axes. But it was over 10% below in 5, mostly fcc metals along [1 1 0], whose measurements are themselves doubtful. Over all, the order was right in 84% of the pairs whose measurements differ by over 30%."}], "members": [{"member": "-2 GPa", "note": "In r²SCAN the path becomes unstable at about 38.1% strain and 29.6 GPa, which is 70% of its highest stress, by a long elastic wave that runs along about (1, 0, 0) in x, y and z and moves the atoms along (0, 1, 0). Beyond that the crystal would leave this path. It may fail there, or turn into a less symmetric form that carries more, which wasn't followed.", "r2SCAN": 60.0, "PBEsol": 57.5, "RPBE": 57.5}, {"member": "0 GPa", "note": "In r²SCAN the path becomes unstable at about 38.0% strain and 30.6 GPa, which is 69% of its highest stress, by a long elastic wave that runs along about (1, 0, 0) in x, y and z and moves the atoms along (0, 1, 0). Beyond that the crystal would leave this path. It may fail there, or turn into a less symmetric form that carries more, which wasn't followed.", "r2SCAN": 60.0, "PBEsol": 57.5, "RPBE": 57.5}, {"member": "4 GPa", "note": "In r²SCAN the path becomes unstable at about 37.6% strain and 32.4 GPa, which is 66% of its highest stress, by a long elastic wave that runs along about (1, 0, 0) in x, y and z and moves the atoms along (0, 1, 0). Beyond that the crystal would leave this path. It may fail there, or turn into a less symmetric form that carries more, which wasn't followed.", "r2SCAN": 62.5, "PBEsol": 60.0, "RPBE": 60.0}, {"member": "8 GPa", "note": "In r²SCAN the path becomes unstable at about 37.2% strain and 34.0 GPa, which is 63% of its highest stress, by a long elastic wave that runs along about (1, 0, 0) in x, y and z and moves the atoms along (0, 1, 0). Beyond that the crystal would leave this path. It may fail there, or turn into a less symmetric form that carries more, which wasn't followed.", "r2SCAN": 62.5, "PBEsol": 62.5, "RPBE": 60.0}], "agreement": {"margin": 2.0, "all methods": {"on_each_member's_sign": {"agree": 4, "disagree": 0}, "on_each_pair's_order": {"agree": 4, "disagree": 0, "too_close_to_tell": 2}}, "PBEsol against r2SCAN": {"on_each_member's_sign": {"agree": 4, "disagree": 0}, "on_each_pair's_order": {"agree": 4, "disagree": 0, "too_close_to_tell": 2}, "mean_difference": -1.88, "mean_absolute_difference_as_percent_of_the_mean_size": 3.1, "mean_absolute_difference_in_changes_between_members_as_percent_of_their_mean_size": null}, "RPBE against r2SCAN": {"on_each_member's_sign": {"agree": 4, "disagree": 0}, "on_each_pair's_order": {"agree": 4, "disagree": 0, "too_close_to_tell": 2}, "mean_difference": -2.5, "mean_absolute_difference_as_percent_of_the_mean_size": 4.1, "mean_absolute_difference_in_changes_between_members_as_percent_of_their_mean_size": null}}}]}